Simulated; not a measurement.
{"series": "Competing phases: perovskite ATiO₃ with 3 Sn for Ti in 8 formula units, with its cations in a quasi-random order, stress-free", "what_changes": "A", "about": "These values are gathered from the members' own records, and the series may have further members that aren't given here. A pair of members is compared in the methods that have both. The methods disagree on it if two put it in opposite orders, each by more than any stated margin, and it's otherwise too close to tell if one is within that margin. Signs are counted likewise. A percentage is null where the mean size is within the margin. Agreement between methods doesn't show that they're right.", "quantities": [{"quantity": "its energy over the compounds into which it could split, in meV per formula unit", "methods_and_checks": ["DFT in VASP at 0 K, in small ordered cells, from structures that the learned potential PET-MAD proposed. Each functional has its own relaxations, but for HSE06, which is on the r²SCAN+rVV10 structures. For such cells it has no check against measurements. A doped cell is one arrangement in one shape of cell, either of which can decide the sign of a change."], "members": [{"member": "Ba", "note": "As the cell repeats, its added Sn atoms form endless sheets of sites under 4 Å apart.", "r²SCAN+rVV10": -2.6, "PBEsol": -2.0, "LDA": 0.3, "HSE06": -1.4}, {"member": "Ca", "note": "As the cell repeats, its added Sn atoms form endless sheets of sites under 4 Å apart.", "r²SCAN+rVV10": 38.9, "PBEsol": 39.8, "LDA": 41.3, "HSE06": 38.3}, {"member": "Sr", "note": "As the cell repeats, its added Sn atoms form endless sheets of sites under 4 Å apart.", "r²SCAN+rVV10": 32.3, "PBEsol": 36.3, "LDA": 36.7, "HSE06": 38.4}], "agreement": {"margin": 1.5, "all methods": {"on_each_member's_sign": {"agree": 2, "disagree": 0, "too_close_to_tell": 1}, "on_each_pair's_order": {"agree": 2, "disagree": 0, "too_close_to_tell": 1}}, "PBEsol against r²SCAN+rVV10": {"on_each_member's_sign": {"agree": 3, "disagree": 0}, "on_each_pair's_order": {"agree": 3, "disagree": 0}, "mean_difference": 1.83, "mean_absolute_difference_as_percent_of_the_mean_size": 7.5, "mean_absolute_difference_in_changes_between_members_as_percent_of_their_mean_size": 8.2}, "LDA against r²SCAN+rVV10": {"on_each_member's_sign": {"agree": 2, "disagree": 0, "too_close_to_tell": 1}, "on_each_pair's_order": {"agree": 3, "disagree": 0}, "mean_difference": 3.23, "mean_absolute_difference_as_percent_of_the_mean_size": 13.1, "mean_absolute_difference_in_changes_between_members_as_percent_of_their_mean_size": 4.8}, "HSE06 against r²SCAN+rVV10": {"on_each_member's_sign": {"agree": 2, "disagree": 0, "too_close_to_tell": 1}, "on_each_pair's_order": {"agree": 2, "disagree": 0, "too_close_to_tell": 1}, "mean_difference": 2.23, "mean_absolute_difference_as_percent_of_the_mean_size": 10.7, "mean_absolute_difference_in_changes_between_members_as_percent_of_their_mean_size": 16.1}}}]}